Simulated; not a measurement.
{"series": "The (110) films of W (bcc), with F on the upper face", "what_changes": "the thickness", "about": "These values are gathered from the members' own records, and the series may have further members that aren't given here. A pair of members is compared in the methods that have both. The methods disagree on it if two put it in opposite orders, each by more than any stated margin, and it's otherwise too close to tell if one is within that margin. Signs are counted likewise. A percentage is null where the mean size is within the margin. Agreement between methods doesn't show that they're right.", "quantities": [{"quantity": "the ballistic conductance per area along [1-1-1], in 1/(fΩ m²)", "methods_and_checks": ["Plane-wave DFT in VASP, for perfect, free-standing cuts through the crystal, relaxed in r²SCAN, and scaled to each other method's lattice. The cover has one atom in every 2 repeats of the bare film, or 7.0 per nm². It's perfectly ordered, so it changes the bands but scatters nothing. Its atoms lie 3.2 Å apart, in rows that are 4.5 Å apart and run at 55° to [1-1-1] and 0° to [001]. PBEsol+SOC has spin–orbit coupling. Sizes are nominal. The ballistic conductance counts the open channels at 300 K, and isn't a resistivity. It hasn't been checked against measurements."], "members": [{"member": "0.67 nm, of W6F", "r²SCAN": 0.944, "PBEsol": 1.0, "RPBE": 0.922, "PBEsol+SOC": 0.942}, {"member": "1.12 nm, of W10F", "r²SCAN": 0.925, "PBEsol": 0.989, "RPBE": 0.916, "PBEsol+SOC": 0.877}], "agreement": {"margin": 0.03, "all methods": {"on_each_member's_sign": {"agree": 2, "disagree": 0}, "on_each_pair's_order": {"agree": 0, "disagree": 0, "too_close_to_tell": 1}}, "PBEsol against r²SCAN": {"on_each_member's_sign": {"agree": 2, "disagree": 0}, "on_each_pair's_order": {"agree": 0, "disagree": 0, "too_close_to_tell": 1}, "mean_difference": 0.06, "mean_absolute_difference_as_percent_of_the_mean_size": 6.4, "mean_absolute_difference_in_changes_between_members_as_percent_of_their_mean_size": null}, "RPBE against r²SCAN": {"on_each_member's_sign": {"agree": 2, "disagree": 0}, "on_each_pair's_order": {"agree": 0, "disagree": 0, "too_close_to_tell": 1}, "mean_difference": -0.0155, "mean_absolute_difference_as_percent_of_the_mean_size": 1.7, "mean_absolute_difference_in_changes_between_members_as_percent_of_their_mean_size": null}, "PBEsol+SOC against r²SCAN": {"on_each_member's_sign": {"agree": 2, "disagree": 0}, "on_each_pair's_order": {"agree": 0, "disagree": 0, "too_close_to_tell": 1}, "mean_difference": -0.025, "mean_absolute_difference_as_percent_of_the_mean_size": 2.7, "mean_absolute_difference_in_changes_between_members_as_percent_of_their_mean_size": null}}}, {"quantity": "the ballistic conductance per area along [001], in 1/(fΩ m²)", "methods_and_checks": ["Plane-wave DFT in VASP, for perfect, free-standing cuts through the crystal, relaxed in r²SCAN, and scaled to each other method's lattice. The cover has one atom in every 2 repeats of the bare film, or 7.0 per nm². It's perfectly ordered, so it changes the bands but scatters nothing. Its atoms lie 3.2 Å apart, in rows that are 4.5 Å apart and run at 55° to [1-1-1] and 0° to [001]. PBEsol+SOC has spin–orbit coupling. Sizes are nominal. The ballistic conductance counts the open channels at 300 K, and isn't a resistivity. It hasn't been checked against measurements."], "members": [{"member": "0.67 nm, of W6F", "r²SCAN": 1.0, "PBEsol": 1.03, "RPBE": 0.981, "PBEsol+SOC": 0.98}, {"member": "1.12 nm, of W10F", "r²SCAN": 0.945, "PBEsol": 0.994, "RPBE": 0.931, "PBEsol+SOC": 0.89}], "agreement": {"margin": 0.03, "all methods": {"on_each_member's_sign": {"agree": 2, "disagree": 0}, "on_each_pair's_order": {"agree": 1, "disagree": 0}}, "PBEsol against r²SCAN": {"on_each_member's_sign": {"agree": 2, "disagree": 0}, "on_each_pair's_order": {"agree": 1, "disagree": 0}, "mean_difference": 0.0395, "mean_absolute_difference_as_percent_of_the_mean_size": 4.1, "mean_absolute_difference_in_changes_between_members_as_percent_of_their_mean_size": 34.5}, "RPBE against r²SCAN": {"on_each_member's_sign": {"agree": 2, "disagree": 0}, "on_each_pair's_order": {"agree": 1, "disagree": 0}, "mean_difference": -0.0165, "mean_absolute_difference_as_percent_of_the_mean_size": 1.7, "mean_absolute_difference_in_changes_between_members_as_percent_of_their_mean_size": 9.1}, "PBEsol+SOC against r²SCAN": {"on_each_member's_sign": {"agree": 2, "disagree": 0}, "on_each_pair's_order": {"agree": 1, "disagree": 0}, "mean_difference": -0.0375, "mean_absolute_difference_as_percent_of_the_mean_size": 3.9, "mean_absolute_difference_in_changes_between_members_as_percent_of_their_mean_size": 63.6}}}, {"quantity": "the adsorption energy over half a molecule, in eV", "methods_and_checks": ["Plane-wave DFT in VASP, for perfect, free-standing cuts through the crystal, relaxed in r²SCAN, and scaled to each other method's lattice. The cover has one atom in every 2 repeats of the bare film, or 7.0 per nm². It's perfectly ordered, so it changes the bands but scatters nothing. Its atoms lie 3.2 Å apart, in rows that are 4.5 Å apart and run at 55° to [1-1-1] and 0° to [001]. PBEsol+SOC has spin–orbit coupling. Sizes are nominal. The ballistic conductance counts the open channels at 300 K, and isn't a resistivity. It hasn't been checked against measurements."], "members": [{"member": "0.67 nm, of W6F", "r²SCAN": -4.08, "PBEsol": -3.92, "RPBE": -3.61}, {"member": "1.12 nm, of W10F", "r²SCAN": -4.1, "PBEsol": -3.94, "RPBE": -3.64}], "agreement": {"margin": 0.03, "all methods": {"on_each_member's_sign": {"agree": 2, "disagree": 0}, "on_each_pair's_order": {"agree": 0, "disagree": 0, "too_close_to_tell": 1}}, "PBEsol against r²SCAN": {"on_each_member's_sign": {"agree": 2, "disagree": 0}, "on_each_pair's_order": {"agree": 0, "disagree": 0, "too_close_to_tell": 1}, "mean_difference": 0.16, "mean_absolute_difference_as_percent_of_the_mean_size": 3.9, "mean_absolute_difference_in_changes_between_members_as_percent_of_their_mean_size": null}, "RPBE against r²SCAN": {"on_each_member's_sign": {"agree": 2, "disagree": 0}, "on_each_pair's_order": {"agree": 0, "disagree": 0, "too_close_to_tell": 1}, "mean_difference": 0.465, "mean_absolute_difference_as_percent_of_the_mean_size": 11.4, "mean_absolute_difference_in_changes_between_members_as_percent_of_their_mean_size": null}}}]}